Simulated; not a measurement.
{"material": "Fd-3m C(110) on P-6m2 InSe(0001)", "family": "junctions of semiconductors and insulators", "design": {"substrate": "InSe P-6m2", "film": "C", "fit": 1}, "method": "One abrupt interface between two stoichiometric slabs in vacuum, at 0 K, with the film strained to the substrate. Indices are on the axes of each space group's standard setting. Each crystal was relaxed beforehand in r²SCAN+rVV10 in VASP. The learned potential PET-MAD ranked its faces and endings, and with D3 chose the arrangement, and but for magnetic metals and some other magnets set the film's thinning and inner displacements and each slab's far face, which DFT holds as they are. r²SCAN+rVV10 in our DFT code (PAW, 480 eV, dipole correction) relaxed up to 6 Å on each side of the interface, and the same atoms of each slab alone, for up to three pairs of endings. The values are those of the pair with the highest work of separation less the cost of its two cuts, which is the potential's less what the bare slabs gain in DFT. A bare slab of diamond, Si, Ge or SiC is then run again, as a single point, from alternating spins on its atoms that lack a fourth neighbour. If that lowers it by over 0.02 J/m², the joined cell is run from the same start. A cell that spin lowers by over 0.005 J/m², and leaves with a force of over 0.3 eV/Å, is relaxed again with it, and each cell's lowest state counts. That is done for the first pair of endings, and for any other that trails it by less than the first's bare slabs gain plus 0.15 J/m², and their ranking then counts each joined cell's gain too. Band edges are those of the unstrained bulk crystals in HSE06, plus any spin–orbit shift, lined up by the atoms' potentials in each slab's middle, and followed to the interface along any field there. The spin–orbit shifts of InSe are from r²SCAN in VASP. For InSe, VASP's first run ended with a residual of over 0.02 in its density, so the shifts are a second's, which left the kinetic energy's density unmixed.", "check_against_measurements": {"summary": "The valence offsets were compared with published measurements on 103 pairs, whatever face was measured, and the conduction offsets on 40, many of them derived from measured gaps. They were 0.91 and 0.93 eV off (root mean square). Half of the valence offsets were within 0.38 eV, but 19 missed by over 1 eV, and the worst by 3.9 eV. Sorted afterwards, those with a face that is said to be made neutral by a partly filled plane, or with a warning of a field, did no better than predicting no change, and those with a gap of over 6 eV were about 1.2 eV off. The work and the dipole are unchecked. About a fifth of the library was added after this comparison: most of its magnets, ordered alloys and semimetals, every crystal of over 24 atoms, and those with Pr, Nd or a noble gas.", "properties": {"valence offset": {"bar": "missed, with a mean error in a change of 0.92 eV, against a bar of 0.35 and 1.76 for predicting no change", "least_change_taken_as_resolved": "0.95 eV"}, "conduction offset": {"bar": "missed, with a mean error in a change of 0.70 eV, against a bar of 0.35 and 1.42 for predicting no change", "least_change_taken_as_resolved": "0.95 eV"}}}, "known_limit": "Our DFT code often warns that a k-mesh, which is shifted off Γ, lacks the crystal's symmetry. For 107 bulk crystals with that warning, the HSE06 gaps were within 0.1 eV of VASP's. Its effect on the slabs is untested.", "warnings": ["Nothing tests how far the two crystals would react in time, or whether this interface could be grown. Other faces, endings or oxygen contents can give very different values."], "caution": "Some of these results are doubtful; see the notes after them.", "substrate": {"formula": "InSe", "space_group": "P-6m2", "lattice_lengths_A": [4.026, 4.026, 16.891], "face": "(0001)", "cells_in_the_ending": 1, "outer_planes_before_relaxing": "Se, In at 1.3 Å", "on_the_relaxed_bare_face": "each element's outermost atom lies at a depth of 0.0 Å for Se and 1.3 Å for In", "hse06_gap_eV": 1.11, "r2scan_rvv10_gap_without_spin_orbit_coupling_eV": 0.79, "spin_orbit_coupling_included": true, "bare_ionisation_energy_eV": 5.67, "bare_electron_affinity_eV": 4.56}, "film": {"formula": "C", "space_group": "Fd-3m", "lattice_lengths_A": [3.559, 3.559, 3.559], "face": "(110)", "cells_in_the_ending": 1, "outer_planes_before_relaxing": "C₂, C₂ at 1.3 Å, C₂ at 2.5 Å", "note": "The lattice lengths are the unstrained crystal's, and the bare levels the strained film's.", "hse06_gap_eV": 5.3, "r2scan_rvv10_gap_without_spin_orbit_coupling_eV": 4.34, "spin_orbit_coupling_included": false, "bare_ionisation_energy_eV": 6.54, "bare_electron_affinity_eV": 1.23}, "fit": "8 cells of C(110) on 5 of InSe(0001), with [001] along [1-100], in 70.2 Å² and 272 atoms; the film is strained by +0.0% and −2.0% in the plane and +0.4% along its normal", "values": {"valence_offset_eV": -0.92, "conduction_offset_eV": 3.28, "work_of_separation_J_per_m2": 0.33, "shortest_distance_across_A": 3.37, "interface_dipole_eV": -0.05, "alignment": "straddling (type I), with the lower conduction edge in InSe and the higher valence edge in InSe"}, "standard_errors": {}, "definitions": {"valence_offset_eV": "The film's valence edge less the substrate's.", "conduction_offset_eV": "The film's conduction edge less the substrate's.", "work_of_separation_J_per_m2": "The energy to part the interface into two relaxed slabs, with the film still strained.", "shortest_distance_across_A": "The shortest distance between an atom of the substrate and one of the film.", "interface_dipole_eV": "How far joining raises the film's levels against the substrate's, from where a common vacuum level puts them."}, "search": ["the learned potential PET-MAD, with D3's dispersion, relaxed 32 placings, and has a work of separation of 0.31 J/m² for this one", "InSe ends, before relaxing and in one cell of its face, in Se, In at 1.3 Å", "C ends, before relaxing and in one cell of its face, in C₂, C₂ at 1.3 Å, C₂ at 2.5 Å", "the far face of C, away from the interface, is capped with hydrogen, which the count of atoms includes"], "other_endings": [], "bonding": "shortest distance across 3.37 Å (C–Se, the film's atom first); contacts within 1.17 times their covalent radii and 0.7 Å of both atoms' shortest: none", "structure": {"cell_A": [[0.0, 6.973, 0.0], [-10.065, -3.487, 0.0], [0.0, 0.0, 60.48]], "symbols": "Se In In Se Se In In Se Se In In Se Se In In Se Se In In Se Se In In Se Se In In Se Se In In Se Se In In Se Se In In Se Se In In Se Se In In Se Se In In Se Se In In Se Se In In Se Se In In Se Se In In Se Se In In Se Se In In Se Se In In Se C C C C C C C C C C C C C C C C C C C C C C H H C C C C C C C C C C C C C C C C C C C C C C H H C C C C C C C C C C C C C C C C C C C C C C H H C C C C C C C C C C C C C C C C C C C C C C H H C C C C C C C C C C C C C C C C C C C C C C H H C C C C C C C C C C C C C C C C C C C C C C H H C C C C C C C C C C C C C C C C C C C C C C H H C C C C C C C C C C C C C C C C C C C C C C H H", "substrate_atoms": 80, "positions_from_the_learned_potential_A": [[-8.05, 0.01, 6.81], [-8.05, 2.33, 8.08], [-8.05, 2.32, 10.87], [-8.05, 0.0, 12.14], [-6.04, 1.16, 15.26], [-8.05, 0.0, 16.53], [-8.05, 0.0, 19.31], [-6.04, 1.16, 20.58], [-8.05, 0.0, 23.7], [-8.05, 2.32, 24.97], [-8.05, 2.32, 27.76], [-8.05, 0.0, 29.03], [-6.04, 1.16, 32.15], [-8.05, 0.0, 33.41], [-8.06, -0.03, 36.22], [-6.04, 1.16, 37.46], [-4.02, 0.01, 6.81], [-4.02, 2.33, 8.08], [-4.03, 2.32, 10.87], [-4.03, 0.0, 12.14], [-2.01, 1.16, 15.26], [-4.03, 0.0, 16.53], [-4.03, 0.0, 19.31], [-2.01, 1.16, 20.58], [-4.03, 0.0, 23.7], [-4.03, 2.32, 24.97], [-4.03, 2.32, 27.76], [-4.03, 0.0, 29.03], [-2.01, 1.16, 32.15], [-4.03, 0.0, 33.41], [-4.04, -0.01, 36.19], [-2.03, 1.15, 37.46], [-6.03, 3.49, 6.81], [-6.03, -1.16, 8.08], [-6.04, -1.16, 10.87], [-6.04, 3.49, 12.14], [-4.03, 4.65, 15.26], [-6.04, 3.49, 16.53], [-6.04, 3.49, 19.31], [-4.03, 4.65, 20.58], [-6.04, 3.49, 23.7], [-6.04, -1.16, 24.97], [-6.04, -1.16, 27.76], [-6.04, 3.49, 29.03], [-4.03, 4.65, 32.15], [-6.04, 3.48, 33.41], [-6.05, 3.47, 36.2], [-4.03, 4.65, 37.45], [-10.06, -3.48, 6.81], [-10.06, -1.16, 8.08], [-10.06, -1.16, 10.87], [0.0, 0.0, 12.14], [-8.05, -2.32, 15.26], [0.0, 0.0, 16.53], [0.0, 0.0, 19.31], [-8.05, -2.32, 20.58], [0.0, 0.0, 23.7], [-10.06, -1.16, 24.97], [-10.06, -1.16, 27.76], [0.0, 0.0, 29.03], [-8.05, -2.32, 32.15], [-10.06, 3.48, 33.42], [-0.01, 6.95, 36.22], [-8.06, -2.35, 37.47], [-2.01, 3.49, 6.81], [-2.01, 5.82, 8.08], [-2.01, 5.81, 10.87], [-2.01, 3.49, 12.14], [0.0, 4.65, 15.26], [-2.01, 3.49, 16.53], [-2.01, 3.49, 19.31], [0.0, 4.65, 20.58], [-2.01, 3.49, 23.7], [-2.01, 5.81, 24.97], [-2.01, 5.81, 27.76], [-2.01, 3.49, 29.03], [0.0, 4.65, 32.15], [-2.01, 3.49, 33.41], [-2.02, 3.47, 36.2], [-0.01, 4.61, 37.47], [-0.28, 6.86, 52.77], [-9.09, 2.53, 52.77], [-9.09, 1.64, 51.53], [-0.28, 4.26, 51.53], [-0.28, 6.87, 50.27], [-9.09, 2.51, 50.27], [-9.09, 1.64, 49.01], [-0.28, 4.26, 49.01], [-0.28, 6.87, 47.75], [-9.09, 2.51, 47.75], [-9.09, 1.64, 46.49], [-0.28, 4.26, 46.49], [-0.28, 6.87, 45.22], [-9.09, 2.51, 45.22], [-9.09, 1.64, 43.96], [-0.28, 4.26, 43.96], [-0.28, 6.87, 42.7], [-9.09, 2.52, 42.71], [-9.08, 1.62, 41.42], [-0.28, 4.28, 41.42], [-0.28, 6.77, 40.31], [-9.09, 2.62, 40.32], [-0.28, 0.49, 53.67], [-9.09, 1.92, 53.67], [-0.28, 3.37, 52.77], [-9.09, -0.96, 52.77], [-9.09, -1.85, 51.53], [-0.28, 0.77, 51.53], [-0.28, 3.39, 50.27], [-9.09, -0.97, 50.27], [-9.09, -1.84, 49.01], [-0.28, 0.77, 49.01], [-0.28, 3.39, 47.75], [-9.09, -0.97, 47.75], [-9.09, -1.84, 46.49], [-0.28, 0.77, 46.49], [-0.28, 3.39, 45.22], [-9.09, -0.97, 45.22], [-9.09, -1.84, 43.96], [-0.28, 0.77, 43.96], [-0.28, 3.38, 42.71], [-9.09, -0.97, 42.71], [-9.09, -1.87, 41.41], [-0.28, 0.79, 41.41], [-0.28, 3.27, 40.33], [-9.09, -0.87, 40.32], [-0.28, 3.98, 53.67], [-9.09, -1.56, 53.67], [-2.8, -0.11, 52.77], [-1.54, 6.02, 52.77], [-1.54, 5.13, 51.53], [-2.8, 4.26, 51.53], [-2.8, -0.1, 50.27], [-1.54, 6.0, 50.27], [-1.54, 5.13, 49.01], [-2.8, 4.26, 49.01], [-2.8, -0.1, 47.75], [-1.54, 6.0, 47.75], [-1.54, 5.13, 46.49], [-2.8, 4.26, 46.49], [-2.8, -0.1, 45.22], [-1.54, 6.0, 45.22], [-1.54, 5.13, 43.96], [-2.8, 4.26, 43.96], [-2.8, -0.1, 42.7], [-1.54, 6.0, 42.71], [-1.54, 5.1, 41.42], [-2.8, 4.28, 41.41], [-2.8, -0.21, 40.32], [-1.54, 6.1, 40.32], [-2.8, 0.49, 53.67], [-1.54, 5.41, 53.67], [-2.8, 3.37, 52.77], [-1.54, 2.53, 52.77], [-1.54, 1.64, 51.53], [-2.8, 0.77, 51.53], [-2.8, 3.39, 50.27], [-1.54, 2.51, 50.27], [-1.54, 1.64, 49.01], [-2.8, 0.77, 49.01], [-2.8, 3.39, 47.75], [-1.54, 2.51, 47.75], [-1.54, 1.64, 46.49], [-2.8, 0.77, 46.49], [-2.8, 3.39, 45.22], [-1.54, 2.51, 45.22], [-1.54, 1.64, 43.96], [-2.8, 0.77, 43.96], [-2.8, 3.38, 42.71], [-1.54, 2.51, 42.7], [-1.54, 1.62, 41.42], [-2.8, 0.79, 41.41], [-2.8, 3.28, 40.32], [-1.54, 2.62, 40.32], [-2.8, 3.98, 53.67], [-1.54, 1.92, 53.67], [-5.31, -0.11, 52.77], [-4.06, -0.96, 52.77], [-4.06, 5.13, 51.53], [-5.31, 4.26, 51.53], [-5.31, -0.1, 50.27], [-4.06, -0.97, 50.27], [-4.06, 5.13, 49.01], [-5.31, 4.26, 49.01], [-5.31, -0.1, 47.75], [-4.06, -0.97, 47.75], [-4.06, 5.13, 46.49], [-5.31, 4.26, 46.49], [-5.31, -0.1, 45.22], [-4.06, -0.97, 45.22], [-4.06, 5.13, 43.96], [-5.31, 4.26, 43.96], [-5.32, -0.1, 42.71], [-4.06, -0.97, 42.7], [-4.06, 5.11, 41.41], [-5.31, 4.28, 41.42], [-5.31, -0.21, 40.32], [-4.05, -0.87, 40.32], [-5.31, 0.49, 53.67], [-4.06, 5.41, 53.67], [-5.31, 3.37, 52.77], [-4.06, 2.53, 52.77], [-4.06, 1.64, 51.53], [-5.31, 0.77, 51.53], [-5.31, 3.39, 50.27], [-4.06, 2.51, 50.27], [-4.06, 1.64, 49.01], [-5.31, 0.77, 49.01], [-5.31, 3.39, 47.75], [-4.06, 2.51, 47.75], [-4.06, 1.64, 46.49], [-5.31, 0.77, 46.49], [-5.31, 3.39, 45.22], [-4.06, 2.51, 45.22], [-4.06, 1.64, 43.96], [-5.31, 0.77, 43.96], [-5.31, 3.38, 42.71], [-4.06, 2.51, 42.71], [-4.06, 1.62, 41.42], [-5.32, 0.8, 41.41], [-5.32, 3.28, 40.32], [-4.06, 2.62, 40.32], [-5.31, 3.98, 53.67], [-4.06, 1.92, 53.67], [-7.83, -0.11, 52.77], [-6.57, -0.96, 52.77], [-6.57, -1.85, 51.53], [-7.83, 4.26, 51.53], [-7.83, -0.1, 50.27], [-6.57, -0.97, 50.27], [-6.57, -1.84, 49.01], [-7.83, 4.26, 49.01], [-7.83, -0.1, 47.75], [-6.57, -0.97, 47.75], [-6.57, -1.84, 46.49], [-7.83, 4.26, 46.49], [-7.83, -0.1, 45.22], [-6.57, -0.97, 45.22], [-6.57, -1.84, 43.96], [-7.83, 4.26, 43.96], [-7.83, -0.1, 42.7], [-6.58, -0.97, 42.7], [-6.57, -1.87, 41.41], [-7.83, -2.69, 41.41], [-7.83, -0.2, 40.32], [-6.57, -0.87, 40.32], [-7.83, 0.49, 53.67], [-6.57, -1.56, 53.67], [-7.83, 3.37, 52.77], [-6.57, 2.53, 52.77], [-6.57, 1.64, 51.53], [-7.83, 0.77, 51.53], [-7.83, 3.39, 50.27], [-6.57, 2.51, 50.27], [-6.57, 1.64, 49.01], [-7.83, 0.77, 49.01], [-7.83, 3.39, 47.75], [-6.57, 2.51, 47.75], [-6.57, 1.64, 46.49], [-7.83, 0.77, 46.49], [-7.83, 3.39, 45.22], [-6.57, 2.51, 45.22], [-6.57, 1.64, 43.96], [-7.83, 0.77, 43.96], [-7.83, 3.39, 42.7], [-6.57, 2.52, 42.7], [-6.58, 1.62, 41.41], [-7.83, 0.79, 41.42], [-7.83, 3.27, 40.32], [-6.57, 2.61, 40.31], [-7.83, 3.98, 53.67], [-6.57, 1.92, 53.67]], "relaxed_positions_A": [[-8.05, 0.01, 6.81], [-8.05, 2.33, 8.08], [-8.05, 2.32, 10.87], [-8.05, 0.0, 12.14], [-6.04, 1.16, 15.26], [-8.05, 0.0, 16.53], [-8.05, 0.0, 19.31], [-6.04, 1.16, 20.58], [-8.05, 0.0, 23.7], [-8.05, 2.32, 24.97], [-8.05, 2.32, 27.76], [-8.05, 0.0, 29.03], [-6.04, 1.16, 32.15], [-8.05, 0.0, 33.41], [-8.05, -0.0, 36.2], [-6.04, 1.16, 37.46], [-4.02, 0.01, 6.81], [-4.02, 2.33, 8.08], [-4.03, 2.32, 10.87], [-4.03, 0.0, 12.14], [-2.01, 1.16, 15.26], [-4.03, 0.0, 16.53], [-4.03, 0.0, 19.31], [-2.01, 1.16, 20.58], [-4.03, 0.0, 23.7], [-4.03, 2.32, 24.97], [-4.03, 2.32, 27.76], [-4.03, 0.0, 29.03], [-2.01, 1.16, 32.15], [-4.03, 0.0, 33.41], [-4.03, 0.0, 36.2], [-2.01, 1.16, 37.46], [-6.03, 3.49, 6.81], [-6.03, -1.16, 8.08], [-6.04, -1.16, 10.87], [-6.04, 3.49, 12.14], [-4.03, 4.65, 15.26], [-6.04, 3.49, 16.53], [-6.04, 3.49, 19.31], [-4.03, 4.65, 20.58], [-6.04, 3.49, 23.7], [-6.04, -1.16, 24.97], [-6.04, -1.16, 27.76], [-6.04, 3.49, 29.03], [-4.03, 4.65, 32.15], [-6.04, 3.49, 33.41], [-6.04, 3.49, 36.2], [-4.03, 4.65, 37.46], [-10.06, -3.48, 6.81], [-10.06, -1.16, 8.08], [-10.06, -1.16, 10.87], [0.0, 0.0, 12.14], [-8.05, -2.32, 15.26], [0.0, 0.0, 16.53], [0.0, 0.0, 19.31], [-8.05, -2.32, 20.58], [0.0, 0.0, 23.7], [-10.06, -1.16, 24.97], [-10.06, -1.16, 27.76], [0.0, 0.0, 29.03], [-8.05, -2.32, 32.15], [-10.07, 3.49, 33.41], [-0.0, 6.97, 36.2], [-8.05, -2.33, 37.47], [-2.01, 3.49, 6.81], [-2.01, 5.82, 8.08], [-2.01, 5.81, 10.87], [-2.01, 3.49, 12.14], [0.0, 4.65, 15.26], [-2.01, 3.49, 16.53], [-2.01, 3.49, 19.31], [0.0, 4.65, 20.58], [-2.01, 3.49, 23.7], [-2.01, 5.81, 24.97], [-2.01, 5.81, 27.76], [-2.01, 3.49, 29.03], [0.0, 4.65, 32.15], [-2.01, 3.49, 33.41], [-2.01, 3.49, 36.2], [0.0, 4.65, 37.47], [-0.27, 6.81, 53.01], [-9.07, 2.48, 53.01], [-9.07, 1.59, 51.78], [-0.27, 4.21, 51.78], [-0.27, 6.83, 50.52], [-9.07, 2.47, 50.52], [-9.07, 1.6, 49.26], [-0.27, 4.21, 49.26], [-0.27, 6.83, 48.0], [-9.07, 2.47, 48.0], [-9.07, 1.6, 46.73], [-0.27, 4.21, 46.73], [-0.27, 6.83, 45.47], [-9.07, 2.47, 45.47], [-9.07, 1.6, 44.21], [-0.27, 4.21, 44.21], [-0.27, 6.82, 42.95], [-9.07, 2.47, 42.95], [-9.07, 1.57, 41.67], [-0.27, 4.23, 41.67], [-0.27, 6.74, 40.53], [-9.07, 2.54, 40.53], [-0.27, 0.45, 53.92], [-9.07, 1.88, 53.92], [-0.27, 3.33, 53.01], [-9.07, -1.0, 53.01], [-9.07, -1.89, 51.78], [-0.27, 0.73, 51.78], [-0.27, 3.34, 50.52], [-9.07, -1.02, 50.52], [-9.07, -1.89, 49.26], [-0.27, 0.72, 49.26], [-0.27, 3.34, 48.0], [-9.07, -1.02, 48.0], [-9.07, -1.89, 46.73], [-0.27, 0.72, 46.73], [-0.27, 3.34, 45.47], [-9.07, -1.02, 45.47], [-9.07, -1.89, 44.21], [-0.27, 0.72, 44.21], [-0.27, 3.34, 42.95], [-9.07, -1.02, 42.95], [-9.07, -1.92, 41.67], [-0.26, 0.74, 41.67], [-0.26, 3.25, 40.53], [-9.07, -0.95, 40.53], [-0.27, 3.93, 53.92], [-9.07, -1.61, 53.92], [-2.78, -0.16, 53.01], [-1.52, 5.97, 53.01], [-1.53, 5.08, 51.78], [-2.78, 4.21, 51.78], [-2.78, -0.15, 50.52], [-1.53, 5.95, 50.52], [-1.53, 5.08, 49.26], [-2.78, 4.21, 49.26], [-2.78, -0.15, 48.0], [-1.53, 5.95, 48.0], [-1.53, 5.08, 46.73], [-2.78, 4.21, 46.73], [-2.78, -0.15, 45.47], [-1.53, 5.95, 45.47], [-1.53, 5.08, 44.21], [-2.78, 4.21, 44.21], [-2.79, -0.15, 42.95], [-1.53, 5.96, 42.95], [-1.52, 5.06, 41.67], [-2.78, 4.23, 41.67], [-2.78, -0.23, 40.53], [-1.52, 6.03, 40.53], [-2.78, 0.45, 53.92], [-1.53, 5.36, 53.92], [-2.78, 3.33, 53.01], [-1.52, 2.48, 53.01], [-1.53, 1.59, 51.78], [-2.78, 0.73, 51.78], [-2.78, 3.34, 50.52], [-1.53, 2.47, 50.52], [-1.53, 1.6, 49.26], [-2.78, 0.72, 49.26], [-2.78, 3.34, 48.0], [-1.53, 2.47, 48.0], [-1.53, 1.6, 46.73], [-2.78, 0.72, 46.73], [-2.78, 3.34, 45.47], [-1.53, 2.47, 45.47], [-1.53, 1.6, 44.21], [-2.78, 0.72, 44.21], [-2.78, 3.34, 42.95], [-1.52, 2.47, 42.95], [-1.52, 1.57, 41.67], [-2.78, 0.74, 41.66], [-2.78, 3.26, 40.53], [-1.52, 2.54, 40.53], [-2.78, 3.93, 53.92], [-1.53, 1.88, 53.92], [-5.3, -0.16, 53.01], [-4.04, -1.0, 53.01], [-4.04, 5.08, 51.78], [-5.3, 4.21, 51.78], [-5.3, -0.15, 50.52], [-4.04, -1.02, 50.52], [-4.04, 5.08, 49.26], [-5.3, 4.21, 49.26], [-5.3, -0.15, 48.0], [-4.04, -1.02, 48.0], [-4.04, 5.08, 46.73], [-5.3, 4.21, 46.73], [-5.3, -0.15, 45.47], [-4.04, -1.02, 45.47], [-4.04, 5.08, 44.21], [-5.3, 4.21, 44.21], [-5.3, -0.15, 42.95], [-4.04, -1.02, 42.95], [-4.04, 5.05, 41.67], [-5.3, 4.23, 41.67], [-5.3, -0.23, 40.53], [-4.04, -0.94, 40.53], [-5.3, 0.45, 53.92], [-4.04, 5.36, 53.92], [-5.3, 3.33, 53.01], [-4.04, 2.48, 53.01], [-4.04, 1.59, 51.78], [-5.3, 0.73, 51.78], [-5.3, 3.34, 50.52], [-4.04, 2.47, 50.52], [-4.04, 1.6, 49.26], [-5.3, 0.72, 49.26], [-5.3, 3.34, 48.0], [-4.04, 2.47, 48.0], [-4.04, 1.6, 46.73], [-5.3, 0.72, 46.73], [-5.3, 3.34, 45.47], [-4.04, 2.47, 45.47], [-4.04, 1.6, 44.21], [-5.3, 0.72, 44.21], [-5.3, 3.33, 42.95], [-4.04, 2.47, 42.95], [-4.04, 1.57, 41.67], [-5.3, 0.74, 41.67], [-5.3, 3.26, 40.54], [-4.04, 2.54, 40.53], [-5.3, 3.93, 53.92], [-4.04, 1.88, 53.92], [-7.82, -0.16, 53.01], [-6.56, -1.0, 53.01], [-6.56, -1.89, 51.78], [-7.82, 4.21, 51.78], [-7.82, -0.15, 50.52], [-6.56, -1.02, 50.52], [-6.56, -1.89, 49.26], [-7.82, 4.21, 49.26], [-7.82, -0.15, 48.0], [-6.56, -1.02, 48.0], [-6.56, -1.89, 46.73], [-7.82, 4.21, 46.73], [-7.82, -0.15, 45.47], [-6.56, -1.02, 45.47], [-6.56, -1.89, 44.21], [-7.82, 4.21, 44.21], [-7.82, -0.15, 42.95], [-6.56, -1.02, 42.95], [-6.56, -1.92, 41.67], [-7.82, -2.74, 41.67], [-7.82, -0.23, 40.53], [-6.56, -0.94, 40.53], [-7.82, 0.45, 53.92], [-6.56, -1.61, 53.92], [-7.82, 3.33, 53.01], [-6.56, 2.48, 53.01], [-6.56, 1.59, 51.78], [-7.82, 0.73, 51.78], [-7.82, 3.34, 50.52], [-6.56, 2.47, 50.52], [-6.56, 1.6, 49.26], [-7.82, 0.72, 49.26], [-7.82, 3.34, 48.0], [-6.56, 2.47, 48.0], [-6.56, 1.6, 46.73], [-7.82, 0.72, 46.73], [-7.82, 3.34, 45.47], [-6.56, 2.47, 45.47], [-6.56, 1.6, 44.21], [-7.82, 0.72, 44.21], [-7.82, 3.34, 42.95], [-6.56, 2.47, 42.95], [-6.56, 1.57, 41.67], [-7.82, 0.74, 41.67], [-7.81, 3.25, 40.53], [-6.56, 2.54, 40.53], [-7.82, 3.93, 53.92], [-6.56, 1.88, 53.92]], "largest_force_eV_per_A": 0.166}, "spins_of_the_dangling_bonds": ["from a start with alternating spins, and in our DFT code's spheres, the 16 atoms with dangling bonds on C's joining face keep 0.27 to 0.28 µB, of both signs, when it's bare, and 0.27 µB, of both signs, in the joined cell", "spin on the dangling bonds of its joining face lowers C's bare slab by 0.48 J/m², once it's relaxed again", "starting the dangling bonds with spin lowers the joined cell by 0.40 J/m², once it's relaxed again"], "notes_on_the_results": {"warnings": ["Alone, the slab of C has states deep in its gap, as a face that isn't fully reconstructed does. Its bare levels, the dipole and the work may therefore be far from a real surface's, and so may the line-up where the crystals hardly bond.", "The dangling bonds' spins were started only in the collinear ways that the method names, on structures that were found without them. r²SCAN often favours magnetism too much, and the real face may have none."]}, "run_times": ["structure search with the learned potential PET-MAD and D3 (272 atoms): 1,112 s on 16 vCPUs (AMD EPYC).", "r²SCAN+rVV10 potentials and edges of a bulk crystal in our DFT code, 2 runs (2 to 8 atoms): 7 s each on 16 vCPUs (AMD EPYC).", "HSE06 band edges of a bulk crystal in our DFT code, 2 runs (2 to 8 atoms): 4 to 10 s each on 16 vCPUs (AMD EPYC).", "r²SCAN+rVV10 relaxation of a slab in our DFT code, 3 runs (80 to 272 atoms): 99 to 1,918 s each on 16 vCPUs (AMD EPYC, Intel Xeon).", "r²SCAN+rVV10 single point of a slab in our DFT code, 3 runs (80 to 272 atoms): 36 to 321 s each on 16 vCPUs (AMD EPYC).", "r²SCAN+rVV10 single point of a slab, from further starts of its spins, in our DFT code, 2 runs (192 atoms): 79 to 104 s each on 16 vCPUs (AMD EPYC, Intel Xeon).", "r²SCAN+rVV10 relaxation of a slab, from further starts of its spins, in our DFT code, 2 runs (192 atoms): 539 to 978 s each on 16 vCPUs (AMD EPYC, Intel Xeon).", "r²SCAN+rVV10 single point of a slab, from further starts of its spins, in our DFT code, 2 runs (272 atoms): 309 to 475 s each on 60 vCPUs (AMD EPYC, Intel Xeon).", "r²SCAN+rVV10 relaxation of a slab, from further starts of its spins, in our DFT code, 2 runs (272 atoms): 2,711 to 3,626 s each on 60 vCPUs (AMD EPYC, Intel Xeon).", "HSE06 band edges of InSe, at listed points and over the zone, in our DFT code (8 atoms): 28 s on 16 vCPUs (Intel Xeon).", "HSE06 band edges of C, at listed points and over the zone, in our DFT code (2 atoms): 6 s on 16 vCPUs (AMD EPYC)."]}